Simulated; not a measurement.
{"formula": "LiTh2(PO4)3", "space_group": "Cc", "property": "orbital make-up of the electronic states", "method": {"name": "r²SCAN, with Löwdin's projections of the states", "program": "our DFT code", "known_error": "In our tests on 61 crystals, our DFT code and VASP agreed within 0.05 eV on a centre and 1 point on a share nine times in ten, but another choice of orbitals often changes a share by 10 to 60% of itself, and typically moves a centre by 0.1 eV, or by 0.3 for an early metal's d and 0.7 for a metal's p."}, "notes": ["Our DFT code projects the states on free atoms' orbitals, made orthogonal by Löwdin's method, and our own script averages over energy, so counts and shares are approximate.", "A shell's centre is the mean energy of the middle 80% of its filled states, over all its element's atoms, and its marks are the means around their 10% and 90% points. Its count includes its share of the bonds, so a formally empty shell has one too.", "What a shell has below the lowest energy that is counted, as in the 2s bands of N, O and F, is left out, so its count can be short.", "Energies are from the valence-band top, and states are counted down to −12 eV. A shell may have gaps between its marks, so its centre is a mean and needn't be a level. Weight in a distant band can pull a mark far out, and the centre too.", "The shares of the highest filled and the lowest empty state are means over any states that are degenerate with them. Those within 0.3 eV can differ, since a flatter band nearby can outweigh that state.", "In reality the 5f states of Th are much changed by spin–orbit coupling and by correlation, which are left out, so their figures are only a rough guide.", "The rest of the states lies in shells that aren't named, such as most elements' outer s, or in no orbital, as between the atoms. Most metals' empty p shells aren't projected on, so their neighbours' counts and shares take in part of that weight.", "The d shell of Th is wide enough to take in part of the neighbours' states, so its weight in the filled states can be too high.", "The f shell of Th is empty in the free atom, so its count is mixed in from other states, and its weight in the filled states depends much on the projection.", "r²SCAN puts the empty f levels of Th too low, so their share of the lowest empty states can be too high.", "These states are calculated without spin–orbit coupling, which would split Th 5f and Th 6d.", "The remaining notes are on the crystal's structure and ground state.", "The gap in r²SCAN is typically 20 to 30% too narrow, by our tests."], "structure": {"cell": {"a": 17.458, "b": 6.797, "c": 8.158, "beta": 101.11}, "sites": [["Li", "4a", 0.0009, 0.0002, 0.0025], ["Th", "4a", 0.1304, 0.4075, 0.5149], ["Th", "4a", 0.3253, 0.0943, 0.4406], ["P", "4a", 0.166, 0.0882, 0.1648], ["P", "4a", 0.2874, 0.4128, 0.7913], ["P", "4a", 0.478, 0.122, 0.7281], ["O", "4a", 0.0013, 0.2565, 0.3889], ["O", "4a", 0.0499, 0.4883, 0.7296], ["O", "4a", 0.1103, 0.0874, 0.6328], ["O", "4a", 0.1323, 0.2552, 0.0494], ["O", "4a", 0.1789, 0.1501, 0.3517], ["O", "4a", 0.2013, 0.4534, 0.8064], ["O", "4a", 0.2505, 0.0378, 0.1486], ["O", "4a", 0.2748, 0.3509, 0.6038], ["O", "4a", 0.322, 0.2465, 0.9059], ["O", "4a", 0.3366, 0.4014, 0.3184], ["O", "4a", 0.4046, 0.0059, 0.2265], ["O", "4a", 0.457, 0.2452, 0.568]], "relaxed_in": "r²SCAN", "starting_structure": "a guess, made by putting other elements into another crystal's structure, and relaxing or resizing it with learned potentials"}, "values": {"filled_shells": {"Th 6d": {"electrons_per_atom": 1.3, "centre_eV": -3.77, "lower_mark_eV": -6.4, "upper_mark_eV": -1.3}, "Th 5f": {"electrons_per_atom": 0.5, "centre_eV": -2.45, "lower_mark_eV": -5.5, "upper_mark_eV": -0.6}, "P 3p": {"electrons_per_atom": 1.0, "centre_eV": -4.95, "lower_mark_eV": -5.7, "upper_mark_eV": -3.0}, "O 2p": {"electrons_per_atom": 4.9, "centre_eV": -2.62, "lower_mark_eV": -5.8, "upper_mark_eV": -0.5}}, "shares_within_0.3_eV_of_the_valence_band_top_percent": {"O 2p": 96, "Th 5f": 1, "Th 6d": 1, "the rest": 2}, "shares_within_0.3_eV_of_the_conduction_band_bottom_percent": {"Th 5f": 93, "Th 6d": 3, "O 2p": 2, "the rest": 2}, "shares_of_the_highest_filled_state_percent": {"O 2p": 97, "Th 5f": 1, "Th 6d": 1, "the rest": 1}, "shares_of_the_lowest_empty_state_percent": {"Th 5f": 95, "Th 6d": 1, "O 2p": 1, "the rest": 2}}, "ground_state": {"method": "r²SCAN", "program": "our DFT code", "energy_above_hull_meV_per_atom": 0, "magnetic_order": "none"}, "run_times": {"this_property": ["Our DFT code, r²SCAN single point with density of states (36 atoms, 48 k-points, 567-point k-mesh for the density of states): 3.6 min on 16 vCPUs (Intel Xeon)."]}}